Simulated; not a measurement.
{"series": "Thermal ALD from MoCp(CO)2(NO) and N2H4", "what_changes": "the film or its face", "about": "These values are gathered from the members' own records, and the series may have further members that aren't given here. A pair of members is compared in the methods that have both. The methods disagree on it if two put it in opposite orders, each by more than any stated margin, and it's otherwise too close to tell if one is within that margin. Signs are counted likewise. A percentage is null where the mean size is within the margin. Agreement between methods doesn't show that they're right.", "quantities": [{"quantity": "the lowest temperature at which one dose of the precursor by itself leaves a C atom a nm² in broken ligands, in K", "methods_and_checks": ["Our own mean-field simulations of thermal ALD on one face of the film, every 25 °C from 50 to 650 °C, with rate constants from plane-wave DFT: rev-vdW-DF2's structures and vibrations, and each functional's single points. Doses are 10 Pa of the precursor for 2 s and 100 Pa of each co-reactant for 10 s. optB88-vdW is close kin to rev-vdW-DF2, and RPBE has no dispersion, which can give a molecule a false barrier to landing. The model has only the film's own surface and buries free carbon only where a quantity says so, so it can miss the decomposition that ends a real window. It assumes that by-products never return, so that an uphill cycle can run, that a dose of Si or B limits itself, and that just one layer of a compound film can react in a cycle, and mixes freely. It also assumes that H and a co-reactant's own species don't crowd the precursor's, though in DFT's layers they do. Many windows rest on that, so a note gives rev-vdW-DF2's value with shared crowding where it differs. Each cycle has its own list of steps, whose choice can change a carbon-bearing precursor's growth hundreds of times, and decide whether there is any. A full layer can jam, since a step's products need their whole size in it, which can give a false lack of growth. Growth can be very sensitive to those sizes: making one residue 7% smaller cut one cycle's a hundredfold, and giving fragments that differ only in H their own sizes, in place of one, moved some onsets by over 200 K, in several functionals alike. Growth counts as the film's where it's near its composition, the precursor doesn't go on depositing with its residues, and no one foreign solid stays favoured, with over one atom a nm² of its foreign elements on the face, through all the doses (in unlimited growth, the precursor's) of the last cycle, or of most of the last ones where they swing. One usually is after some dose, so a real film may be impure. Growth doesn't count as self-limited where a longer dose of the precursor, or of a co-reactant with Al or Zn, was found to raise the deposit steeply, to several layers. All four functionals put every checked deposition from a halide, a carbonyl or RuO4 too far uphill, by about half of its enthalpy's mean size, so a lack of growth, or etching, may be false even where they agree. This model missed our pass mark against published processes (70% of each outcome right, and temperatures within 50 K, better than guessing their median and 75% in order). So did an earlier version, whose cases guided its changes. It ran at its own doses, on flat faces, and is fitted to no case, but wasn't built blind to any. Growth counted, self-limited or not, at any temperature that the paper tried, unless one foreign solid stayed favoured. The figures are rev-vdW-DF2's. Its new cases are too few for a pass. Of 6 processes that grew the metal, it grew it in 3, but all of those are just old cases with one more dose. In 6 that grew an oxide or a nitride, it grew no metal, but nothing else either. For 7 precursors, its temperatures of decomposition were a mean 219 K from the published ones (42% of the absolute temperature; +162 K with its sign), or 120 K (23%; +40 K) if their carbon can become graphite, against 85 K for guessing their median. Many of the published ones are only upper bounds, and one is disputed. On the old cases, which are no test of the changes, it grew the metal in 19 of the 24 that did (RPBE in 4, and rev-vdW-DF2 in 2 if every adsorbate crowds every other), and wrongly in 3 of the 11 that didn't. It was off by 78 K (16%; +58 K) in 18 lowest reported temperatures of growth, against 47 K for guessing, and by 267 K (50%; +255 K) in 8 of decomposition, or 126 K (24%; +37 K) with graphite, against 86 K. Temperatures outside 50 to 650 °C count as those ends, and without graphite 9 of the 15 precursors didn't decompose below 650 °C. Most of the processes that grew the metal burn the ligands of Ru, Rh or Ir, and none confirms the model's growth from a chloride, or of a silicide or an aluminide. The model also missed our pass mark on published processes for Co, Cu, Ni, Pt, W and four nitrides, with no silicide or aluminide among them. They were listed beforehand, but the model was then changed after runs on closely related cycles, and a few weren't calculated. In rev-vdW-DF2 it grew the metal in 13 of 15 that did (7 if every adsorbate crowds every other, and 4 in RPBE), though two of those were only a Cu precursor's own decomposition. The count stayed at 13 until more of nitrogen's steps were added, which made it 14, but that came after these results had been seen, so the gain is no test. It grew the metal in just 2 of 12 more that had been set aside as poorer tests. It grew a conducting nitride in 2 of 10 that did, and only from 450 °C. Of 28 that gave an oxide, another nitride or nothing, it wrongly grew the conductor in 11 (4 with that crowding), and nothing in 14. With O₂ or O₃ as the only co-reactant, all 12 processes of Co, Cu, Ni and W really gave oxides, but it gave the metal in 7. It was off by a mean 122 K (23% of the absolute temperature; +89 K with its sign) in 11 lowest reported temperatures of growth, most of all on the nitrides, against 79 K for guessing their median. In 11 temperatures of decomposition, many only bounds and none on Cu or Ni, it was off by 264 K (51%; +264 K), or 135 K (26%; +84 K) with graphite, against 66 K. Those figures count as 650 °C the 2 that didn't grow below that, and the 7 that didn't decompose (1 with graphite)."], "members": [{"member": "Mo(110)", "note": "With shared crowding, 698 K. The precursor's carbon has no sink in the model's main runs, so any that stays shuts the face, and limits the growth by assumption. A lack of deposition by the precursor alone, or a window's upper end, is therefore no sign that it's stable. In the other limit, if its carbon can also become graphite with no barrier, which may be too easy, the precursor alone first goes on depositing at 575 °C in rev-vdW-DF2. Only bare C atoms and chains become graphite, so any other fragments can jam the face, and delay that by over 100 K. Near or below the simulated amounts of NH*, N* and O*, DFT's layers rebuild the face or react, so their saturation is unsure, and a real face may go on reacting.", "rev-vdW-DF2": 673.0, "r²SCAN+rVV10": 723.0, "optB88-vdW": 698.0, "RPBE": 648.0}, {"member": "Mo(111)", "note": "With shared crowding, 398 K. As the precursor lands, a ligand already lets go of much of its hold on the metal, so its binding includes that, and its first barriers aren't those of the whole molecule. Whether a search finds such a form is partly chance, and can make similar precursors' binding differ by over 2 eV. The precursor's carbon has no sink in the model's main runs, so any that stays shuts the face, and limits the growth by assumption. A lack of deposition by the precursor alone, or a window's upper end, is therefore no sign that it's stable. In the other limit, if its carbon can also become graphite with no barrier, which may be too easy, the precursor alone first goes on depositing at 300 °C in rev-vdW-DF2. Only bare C atoms and chains become graphite, so any other fragments can jam the face, and delay that by over 100 K. Near or below the simulated amounts of N*, DFT's layers rebuild the face or react, so their saturation is unsure, and a real face may go on reacting.", "rev-vdW-DF2": 373.0, "r²SCAN+rVV10": 398.0, "optB88-vdW": 398.0, "RPBE": 423.0}, {"member": "Mo(321)", "note": "Perhaps lower in rev-vdW-DF2, r²SCAN+rVV10 and optB88-vdW. In the model all sites are alike, and each fragment and top has the best place that was found, so on this face every site can act as the step's edge, and the terraces have no paths of their own. The precursor's carbon has no sink in the model's main runs, so any that stays shuts the face, and limits the growth by assumption. A lack of deposition by the precursor alone, or a window's upper end, is therefore no sign that it's stable. In the other limit, if its carbon can also become graphite with no barrier, which may be too easy, the precursor alone first goes on depositing at 525 °C in rev-vdW-DF2. Only bare C atoms and chains become graphite, so any other fragments can jam the face, and delay that by over 100 K. Near or below the simulated amounts of C* and N*, DFT's layers rebuild the face or react, so their saturation is unsure, and a real face may go on reacting.", "rev-vdW-DF2": 323.0, "r²SCAN+rVV10": 323.0, "optB88-vdW": 323.0, "RPBE": 373.0}], "agreement": {"margin": 25.0, "all methods but RPBE": {"on_each_member's_sign": {"agree": 3, "disagree": 0}, "on_each_pair's_order": {"agree": 3, "disagree": 0}}, "all methods": {"on_each_member's_sign": {"agree": 3, "disagree": 0}, "on_each_pair's_order": {"agree": 3, "disagree": 0}}, "r²SCAN+rVV10 against rev-vdW-DF2": {"on_each_member's_sign": {"agree": 3, "disagree": 0}, "on_each_pair's_order": {"agree": 3, "disagree": 0}, "mean_difference": 25.0, "mean_absolute_difference_as_percent_of_the_mean_size": 5.5, "mean_absolute_difference_in_changes_between_members_as_percent_of_their_mean_size": 14.3}, "optB88-vdW against rev-vdW-DF2": {"on_each_member's_sign": {"agree": 3, "disagree": 0}, "on_each_pair's_order": {"agree": 3, "disagree": 0}, "mean_difference": 16.7, "mean_absolute_difference_as_percent_of_the_mean_size": 3.7, "mean_absolute_difference_in_changes_between_members_as_percent_of_their_mean_size": 7.1}, "RPBE against rev-vdW-DF2": {"on_each_member's_sign": {"agree": 3, "disagree": 0}, "on_each_pair's_order": {"agree": 3, "disagree": 0}, "mean_difference": 25.0, "mean_absolute_difference_as_percent_of_the_mean_size": 9.1, "mean_absolute_difference_in_changes_between_members_as_percent_of_their_mean_size": 21.4}}}, {"quantity": "the lowest temperature at which the precursor by itself goes on depositing if its carbon can also become graphite with no barrier, in K", "methods_and_checks": ["Our own mean-field simulations of thermal ALD on one face of the film, every 25 °C from 50 to 650 °C, with rate constants from plane-wave DFT: rev-vdW-DF2's structures and vibrations, and each functional's single points. Doses are 10 Pa of the precursor for 2 s and 100 Pa of each co-reactant for 10 s. optB88-vdW is close kin to rev-vdW-DF2, and RPBE has no dispersion, which can give a molecule a false barrier to landing. The model has only the film's own surface and buries free carbon only where a quantity says so, so it can miss the decomposition that ends a real window. It assumes that by-products never return, so that an uphill cycle can run, that a dose of Si or B limits itself, and that just one layer of a compound film can react in a cycle, and mixes freely. It also assumes that H and a co-reactant's own species don't crowd the precursor's, though in DFT's layers they do. Many windows rest on that, so a note gives rev-vdW-DF2's value with shared crowding where it differs. Each cycle has its own list of steps, whose choice can change a carbon-bearing precursor's growth hundreds of times, and decide whether there is any. A full layer can jam, since a step's products need their whole size in it, which can give a false lack of growth. Growth can be very sensitive to those sizes: making one residue 7% smaller cut one cycle's a hundredfold, and giving fragments that differ only in H their own sizes, in place of one, moved some onsets by over 200 K, in several functionals alike. Growth counts as the film's where it's near its composition, the precursor doesn't go on depositing with its residues, and no one foreign solid stays favoured, with over one atom a nm² of its foreign elements on the face, through all the doses (in unlimited growth, the precursor's) of the last cycle, or of most of the last ones where they swing. One usually is after some dose, so a real film may be impure. Growth doesn't count as self-limited where a longer dose of the precursor, or of a co-reactant with Al or Zn, was found to raise the deposit steeply, to several layers. All four functionals put every checked deposition from a halide, a carbonyl or RuO4 too far uphill, by about half of its enthalpy's mean size, so a lack of growth, or etching, may be false even where they agree. This model missed our pass mark against published processes (70% of each outcome right, and temperatures within 50 K, better than guessing their median and 75% in order). So did an earlier version, whose cases guided its changes. It ran at its own doses, on flat faces, and is fitted to no case, but wasn't built blind to any. Growth counted, self-limited or not, at any temperature that the paper tried, unless one foreign solid stayed favoured. The figures are rev-vdW-DF2's. Its new cases are too few for a pass. Of 6 processes that grew the metal, it grew it in 3, but all of those are just old cases with one more dose. In 6 that grew an oxide or a nitride, it grew no metal, but nothing else either. For 7 precursors, its temperatures of decomposition were a mean 219 K from the published ones (42% of the absolute temperature; +162 K with its sign), or 120 K (23%; +40 K) if their carbon can become graphite, against 85 K for guessing their median. Many of the published ones are only upper bounds, and one is disputed. On the old cases, which are no test of the changes, it grew the metal in 19 of the 24 that did (RPBE in 4, and rev-vdW-DF2 in 2 if every adsorbate crowds every other), and wrongly in 3 of the 11 that didn't. It was off by 78 K (16%; +58 K) in 18 lowest reported temperatures of growth, against 47 K for guessing, and by 267 K (50%; +255 K) in 8 of decomposition, or 126 K (24%; +37 K) with graphite, against 86 K. Temperatures outside 50 to 650 °C count as those ends, and without graphite 9 of the 15 precursors didn't decompose below 650 °C. Most of the processes that grew the metal burn the ligands of Ru, Rh or Ir, and none confirms the model's growth from a chloride, or of a silicide or an aluminide. The model also missed our pass mark on published processes for Co, Cu, Ni, Pt, W and four nitrides, with no silicide or aluminide among them. They were listed beforehand, but the model was then changed after runs on closely related cycles, and a few weren't calculated. In rev-vdW-DF2 it grew the metal in 13 of 15 that did (7 if every adsorbate crowds every other, and 4 in RPBE), though two of those were only a Cu precursor's own decomposition. The count stayed at 13 until more of nitrogen's steps were added, which made it 14, but that came after these results had been seen, so the gain is no test. It grew the metal in just 2 of 12 more that had been set aside as poorer tests. It grew a conducting nitride in 2 of 10 that did, and only from 450 °C. Of 28 that gave an oxide, another nitride or nothing, it wrongly grew the conductor in 11 (4 with that crowding), and nothing in 14. With O₂ or O₃ as the only co-reactant, all 12 processes of Co, Cu, Ni and W really gave oxides, but it gave the metal in 7. It was off by a mean 122 K (23% of the absolute temperature; +89 K with its sign) in 11 lowest reported temperatures of growth, most of all on the nitrides, against 79 K for guessing their median. In 11 temperatures of decomposition, many only bounds and none on Cu or Ni, it was off by 264 K (51%; +264 K), or 135 K (26%; +84 K) with graphite, against 66 K. Those figures count as 650 °C the 2 that didn't grow below that, and the 7 that didn't decompose (1 with graphite)."], "members": [{"member": "Mo(110)", "note": "The precursor's carbon has no sink in the model's main runs, so any that stays shuts the face, and limits the growth by assumption. A lack of deposition by the precursor alone, or a window's upper end, is therefore no sign that it's stable. In the other limit, if its carbon can also become graphite with no barrier, which may be too easy, the precursor alone first goes on depositing at 575 °C in rev-vdW-DF2. Only bare C atoms and chains become graphite, so any other fragments can jam the face, and delay that by over 100 K. Near or below the simulated amounts of NH*, N* and O*, DFT's layers rebuild the face or react, so their saturation is unsure, and a real face may go on reacting.", "rev-vdW-DF2": 848.0, "r²SCAN+rVV10": 923.0, "optB88-vdW": 823.0, "RPBE": 873.0}, {"member": "Mo(111)", "note": "With shared crowding, 598 K. As the precursor lands, a ligand already lets go of much of its hold on the metal, so its binding includes that, and its first barriers aren't those of the whole molecule. Whether a search finds such a form is partly chance, and can make similar precursors' binding differ by over 2 eV. The precursor's carbon has no sink in the model's main runs, so any that stays shuts the face, and limits the growth by assumption. A lack of deposition by the precursor alone, or a window's upper end, is therefore no sign that it's stable. In the other limit, if its carbon can also become graphite with no barrier, which may be too easy, the precursor alone first goes on depositing at 300 °C in rev-vdW-DF2. Only bare C atoms and chains become graphite, so any other fragments can jam the face, and delay that by over 100 K. Near or below the simulated amounts of N*, DFT's layers rebuild the face or react, so their saturation is unsure, and a real face may go on reacting.", "rev-vdW-DF2": 573.0, "r²SCAN+rVV10": 598.0, "optB88-vdW": 498.0, "RPBE": 673.0}, {"member": "Mo(321)", "note": "In the model all sites are alike, and each fragment and top has the best place that was found, so on this face every site can act as the step's edge, and the terraces have no paths of their own. The precursor's carbon has no sink in the model's main runs, so any that stays shuts the face, and limits the growth by assumption. A lack of deposition by the precursor alone, or a window's upper end, is therefore no sign that it's stable. In the other limit, if its carbon can also become graphite with no barrier, which may be too easy, the precursor alone first goes on depositing at 525 °C in rev-vdW-DF2. Only bare C atoms and chains become graphite, so any other fragments can jam the face, and delay that by over 100 K. Near or below the simulated amounts of C* and N*, DFT's layers rebuild the face or react, so their saturation is unsure, and a real face may go on reacting.", "rev-vdW-DF2": 798.0, "r²SCAN+rVV10": 873.0, "optB88-vdW": 798.0, "RPBE": 673.0}], "agreement": {"margin": 25.0, "all methods but RPBE": {"on_each_member's_sign": {"agree": 3, "disagree": 0}, "on_each_pair's_order": {"agree": 2, "disagree": 0, "too_close_to_tell": 1}}, "all methods": {"on_each_member's_sign": {"agree": 3, "disagree": 0}, "on_each_pair's_order": {"agree": 1, "disagree": 0, "too_close_to_tell": 2}}, "r²SCAN+rVV10 against rev-vdW-DF2": {"on_each_member's_sign": {"agree": 3, "disagree": 0}, "on_each_pair's_order": {"agree": 3, "disagree": 0}, "mean_difference": 58.3, "mean_absolute_difference_as_percent_of_the_mean_size": 7.9, "mean_absolute_difference_in_changes_between_members_as_percent_of_their_mean_size": 18.2}, "optB88-vdW against rev-vdW-DF2": {"on_each_member's_sign": {"agree": 3, "disagree": 0}, "on_each_pair's_order": {"agree": 2, "disagree": 0, "too_close_to_tell": 1}, "mean_difference": -33.3, "mean_absolute_difference_as_percent_of_the_mean_size": 4.5, "mean_absolute_difference_in_changes_between_members_as_percent_of_their_mean_size": 27.3}, "RPBE against rev-vdW-DF2": {"on_each_member's_sign": {"agree": 3, "disagree": 0}, "on_each_pair's_order": {"agree": 2, "disagree": 0, "too_close_to_tell": 1}, "mean_difference": 0.0, "mean_absolute_difference_as_percent_of_the_mean_size": 11.3, "mean_absolute_difference_in_changes_between_members_as_percent_of_their_mean_size": 81.8}}}, {"quantity": "the width of the film's window of self-limited growth up to 400 °C, in K (25 for each temperature in it)", "methods_and_checks": ["Our own mean-field simulations of thermal ALD on one face of the film, every 25 °C from 50 to 650 °C, with rate constants from plane-wave DFT: rev-vdW-DF2's structures and vibrations, and each functional's single points. Doses are 10 Pa of the precursor for 2 s and 100 Pa of each co-reactant for 10 s. optB88-vdW is close kin to rev-vdW-DF2, and RPBE has no dispersion, which can give a molecule a false barrier to landing. The model has only the film's own surface and buries free carbon only where a quantity says so, so it can miss the decomposition that ends a real window. It assumes that by-products never return, so that an uphill cycle can run, that a dose of Si or B limits itself, and that just one layer of a compound film can react in a cycle, and mixes freely. It also assumes that H and a co-reactant's own species don't crowd the precursor's, though in DFT's layers they do. Many windows rest on that, so a note gives rev-vdW-DF2's value with shared crowding where it differs. Each cycle has its own list of steps, whose choice can change a carbon-bearing precursor's growth hundreds of times, and decide whether there is any. A full layer can jam, since a step's products need their whole size in it, which can give a false lack of growth. Growth can be very sensitive to those sizes: making one residue 7% smaller cut one cycle's a hundredfold, and giving fragments that differ only in H their own sizes, in place of one, moved some onsets by over 200 K, in several functionals alike. Growth counts as the film's where it's near its composition, the precursor doesn't go on depositing with its residues, and no one foreign solid stays favoured, with over one atom a nm² of its foreign elements on the face, through all the doses (in unlimited growth, the precursor's) of the last cycle, or of most of the last ones where they swing. One usually is after some dose, so a real film may be impure. Growth doesn't count as self-limited where a longer dose of the precursor, or of a co-reactant with Al or Zn, was found to raise the deposit steeply, to several layers. All four functionals put every checked deposition from a halide, a carbonyl or RuO4 too far uphill, by about half of its enthalpy's mean size, so a lack of growth, or etching, may be false even where they agree. This model missed our pass mark against published processes (70% of each outcome right, and temperatures within 50 K, better than guessing their median and 75% in order). So did an earlier version, whose cases guided its changes. It ran at its own doses, on flat faces, and is fitted to no case, but wasn't built blind to any. Growth counted, self-limited or not, at any temperature that the paper tried, unless one foreign solid stayed favoured. The figures are rev-vdW-DF2's. Its new cases are too few for a pass. Of 6 processes that grew the metal, it grew it in 3, but all of those are just old cases with one more dose. In 6 that grew an oxide or a nitride, it grew no metal, but nothing else either. For 7 precursors, its temperatures of decomposition were a mean 219 K from the published ones (42% of the absolute temperature; +162 K with its sign), or 120 K (23%; +40 K) if their carbon can become graphite, against 85 K for guessing their median. Many of the published ones are only upper bounds, and one is disputed. On the old cases, which are no test of the changes, it grew the metal in 19 of the 24 that did (RPBE in 4, and rev-vdW-DF2 in 2 if every adsorbate crowds every other), and wrongly in 3 of the 11 that didn't. It was off by 78 K (16%; +58 K) in 18 lowest reported temperatures of growth, against 47 K for guessing, and by 267 K (50%; +255 K) in 8 of decomposition, or 126 K (24%; +37 K) with graphite, against 86 K. Temperatures outside 50 to 650 °C count as those ends, and without graphite 9 of the 15 precursors didn't decompose below 650 °C. Most of the processes that grew the metal burn the ligands of Ru, Rh or Ir, and none confirms the model's growth from a chloride, or of a silicide or an aluminide. The model also missed our pass mark on published processes for Co, Cu, Ni, Pt, W and four nitrides, with no silicide or aluminide among them. They were listed beforehand, but the model was then changed after runs on closely related cycles, and a few weren't calculated. In rev-vdW-DF2 it grew the metal in 13 of 15 that did (7 if every adsorbate crowds every other, and 4 in RPBE), though two of those were only a Cu precursor's own decomposition. The count stayed at 13 until more of nitrogen's steps were added, which made it 14, but that came after these results had been seen, so the gain is no test. It grew the metal in just 2 of 12 more that had been set aside as poorer tests. It grew a conducting nitride in 2 of 10 that did, and only from 450 °C. Of 28 that gave an oxide, another nitride or nothing, it wrongly grew the conductor in 11 (4 with that crowding), and nothing in 14. With O₂ or O₃ as the only co-reactant, all 12 processes of Co, Cu, Ni and W really gave oxides, but it gave the metal in 7. It was off by a mean 122 K (23% of the absolute temperature; +89 K with its sign) in 11 lowest reported temperatures of growth, most of all on the nitrides, against 79 K for guessing their median. In 11 temperatures of decomposition, many only bounds and none on Cu or Ni, it was off by 264 K (51%; +264 K), or 135 K (26%; +84 K) with graphite, against 66 K. Those figures count as 650 °C the 2 that didn't grow below that, and the 7 that didn't decompose (1 with graphite)."], "members": [{"member": "Mo(110)", "note": "The precursor's carbon has no sink in the model's main runs, so any that stays shuts the face, and limits the growth by assumption. A lack of deposition by the precursor alone, or a window's upper end, is therefore no sign that it's stable. In the other limit, if its carbon can also become graphite with no barrier, which may be too easy, the precursor alone first goes on depositing at 575 °C in rev-vdW-DF2. Only bare C atoms and chains become graphite, so any other fragments can jam the face, and delay that by over 100 K. Near or below the simulated amounts of NH*, N* and O*, DFT's layers rebuild the face or react, so their saturation is unsure, and a real face may go on reacting.", "rev-vdW-DF2": 0.0, "r²SCAN+rVV10": 0.0, "optB88-vdW": 0.0, "RPBE": 0.0}, {"member": "Mo(111)", "note": "As the precursor lands, a ligand already lets go of much of its hold on the metal, so its binding includes that, and its first barriers aren't those of the whole molecule. Whether a search finds such a form is partly chance, and can make similar precursors' binding differ by over 2 eV. The precursor's carbon has no sink in the model's main runs, so any that stays shuts the face, and limits the growth by assumption. A lack of deposition by the precursor alone, or a window's upper end, is therefore no sign that it's stable. In the other limit, if its carbon can also become graphite with no barrier, which may be too easy, the precursor alone first goes on depositing at 300 °C in rev-vdW-DF2. Only bare C atoms and chains become graphite, so any other fragments can jam the face, and delay that by over 100 K. Near or below the simulated amounts of N*, DFT's layers rebuild the face or react, so their saturation is unsure, and a real face may go on reacting.", "rev-vdW-DF2": 0.0, "r²SCAN+rVV10": 0.0, "optB88-vdW": 0.0, "RPBE": 0.0}, {"member": "Mo(321)", "note": "In the model all sites are alike, and each fragment and top has the best place that was found, so on this face every site can act as the step's edge, and the terraces have no paths of their own. The precursor's carbon has no sink in the model's main runs, so any that stays shuts the face, and limits the growth by assumption. A lack of deposition by the precursor alone, or a window's upper end, is therefore no sign that it's stable. In the other limit, if its carbon can also become graphite with no barrier, which may be too easy, the precursor alone first goes on depositing at 525 °C in rev-vdW-DF2. Only bare C atoms and chains become graphite, so any other fragments can jam the face, and delay that by over 100 K. Near or below the simulated amounts of C* and N*, DFT's layers rebuild the face or react, so their saturation is unsure, and a real face may go on reacting.", "rev-vdW-DF2": 0.0, "r²SCAN+rVV10": 0.0, "optB88-vdW": 0.0, "RPBE": 0.0}], "agreement": {"margin": 25.0, "all methods but RPBE": {"on_each_member's_sign": {"agree": 0, "disagree": 0, "too_close_to_tell": 3}, "on_each_pair's_order": {"agree": 0, "disagree": 0, "too_close_to_tell": 3}}, "all methods": {"on_each_member's_sign": {"agree": 0, "disagree": 0, "too_close_to_tell": 3}, "on_each_pair's_order": {"agree": 0, "disagree": 0, "too_close_to_tell": 3}}, "r²SCAN+rVV10 against rev-vdW-DF2": {"on_each_member's_sign": {"agree": 0, "disagree": 0, "too_close_to_tell": 3}, "on_each_pair's_order": {"agree": 0, "disagree": 0, "too_close_to_tell": 3}, "mean_difference": 0.0, "mean_absolute_difference_as_percent_of_the_mean_size": null, "mean_absolute_difference_in_changes_between_members_as_percent_of_their_mean_size": null}, "optB88-vdW against rev-vdW-DF2": {"on_each_member's_sign": {"agree": 0, "disagree": 0, "too_close_to_tell": 3}, "on_each_pair's_order": {"agree": 0, "disagree": 0, "too_close_to_tell": 3}, "mean_difference": 0.0, "mean_absolute_difference_as_percent_of_the_mean_size": null, "mean_absolute_difference_in_changes_between_members_as_percent_of_their_mean_size": null}, "RPBE against rev-vdW-DF2": {"on_each_member's_sign": {"agree": 0, "disagree": 0, "too_close_to_tell": 3}, "on_each_pair's_order": {"agree": 0, "disagree": 0, "too_close_to_tell": 3}, "mean_difference": 0.0, "mean_absolute_difference_as_percent_of_the_mean_size": null, "mean_absolute_difference_in_changes_between_members_as_percent_of_their_mean_size": null}}}]}